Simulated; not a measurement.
{"material": "Pmc2₁ ScAlN₂(010) [wurtzite (10-10)] on I4/mmm Ca₄As₂O(001)", "family": "junctions of semiconductors and insulators", "design": {"substrate": "Ca4As2O", "film": "ScAlN2", "fit": 1}, "method": "One abrupt interface between two stoichiometric slabs in vacuum, at 0 K, with the film strained to the substrate. Indices are on the axes of each space group's standard setting. Each crystal was relaxed beforehand in r²SCAN+rVV10 in VASP. The learned potential PET-MAD ranked its faces and endings, and with D3 chose the arrangement, and but for magnetic metals and some other magnets set the film's thinning and inner displacements and each slab's far face, which DFT holds as they are. r²SCAN+rVV10 in our DFT code (PAW, 480 eV, dipole correction) relaxed up to 6 Å on each side of the interface, and the same atoms of each slab alone, for up to three pairs of endings. The values are those of the pair with the highest work of separation less the cost of its two cuts, which is the potential's less what the bare slabs gain in DFT. Band edges are those of the unstrained bulk crystals in HSE06, plus any spin–orbit shift from r²SCAN in VASP, lined up by the atoms' potentials in each slab's middle, and followed to the interface along any field there.", "check_against_measurements": {"summary": "The valence offsets were compared with published measurements on 103 pairs, whatever face was measured, and the conduction offsets on 40, many of them derived from measured gaps. They were 0.91 and 0.93 eV off (root mean square). Half of the valence offsets were within 0.38 eV, but 19 missed by over 1 eV, and the worst by 3.9 eV. Sorted afterwards, those with a face that is said to be made neutral by a partly filled plane, or with a warning of a field, did no better than predicting no change, and those with a gap of over 6 eV were about 1.2 eV off. The work and the dipole are unchecked. About a fifth of the library was added after this comparison: most of its magnets, ordered alloys and semimetals, every crystal of over 24 atoms, and those with Pr, Nd or a noble gas.", "properties": {"valence offset": {"bar": "missed, with a mean error in a change of 0.92 eV, against a bar of 0.35 and 1.76 for predicting no change", "least_change_taken_as_resolved": "0.95 eV"}, "conduction offset": {"bar": "missed, with a mean error in a change of 0.70 eV, against a bar of 0.35 and 1.42 for predicting no change", "least_change_taken_as_resolved": "0.95 eV"}}}, "known_limit": "Our DFT code often warns that a k-mesh, which is shifted off Γ, lacks the crystal's symmetry. For 107 bulk crystals with that warning, the HSE06 gaps were within 0.1 eV of VASP's. Its effect on the slabs is untested.", "warnings": ["Under this face, ScAlN₂'s ordered cell has planes with unlike shares of Sc and Al, where a random alloy's are alike. So its bare levels and the values belong to this ordering and ending, and needn't be the alloy's.", "ScAlN₂ is a small ordered cell, which stands for a crystal whose mixed atoms are usually disordered. Its gap and band edges may differ from a random one's by a few tenths of an eV.", "Nothing tests how far the two crystals would react in time, or whether this interface could be grown. Other faces, endings or oxygen contents can give very different values."], "caution": "Some of these results are doubtful; see the notes after them.", "substrate": {"formula": "Ca4As2O", "space_group": "I4/mmm", "lattice_lengths_A": [4.53, 4.53, 15.358], "face": "(001)", "cells_in_the_ending": 1, "outer_planes_before_relaxing": "Ca, As at 0.5 Å, Ca₂O at 2.6 Å", "on_the_relaxed_bare_face": "each element's outermost atom lies at a depth of 0.0 Å for Ca, 0.4 Å for As and 2.5 Å for O", "hse06_gap_eV": 1.86, "r2scan_rvv10_gap_without_spin_orbit_coupling_eV": 1.55, "spin_orbit_coupling_included": true, "bare_ionisation_energy_eV": 3.9, "bare_electron_affinity_eV": 2.04}, "film": {"formula": "ScAlN2", "space_group": "Pmc2_1", "lattice_lengths_A": [3.322, 5.916, 4.934], "face": "(010)", "cells_in_the_ending": 1, "outer_planes_before_relaxing": "ScN, AlN at 1.0 Å, AlN at 2.8 Å", "on_the_relaxed_bare_face": "each element's outermost atom lies at a depth of 0.0 Å for Sc, 0.0 Å for N and 1.0 Å for Al", "note": "The lattice lengths are the unstrained crystal's, and the bare levels the strained film's.", "hse06_gap_eV": 4.21, "r2scan_rvv10_gap_without_spin_orbit_coupling_eV": 3.37, "spin_orbit_coupling_included": false, "bare_ionisation_energy_eV": 4.63, "bare_electron_affinity_eV": 0.42}, "fit": "4 cells of ScAlN₂(010) on 3 of Ca₄As₂O(001), with [100] along [1-10], in 61.6 Å² and 191 atoms; the film is strained by −2.6% and −3.6% in the plane and +3.0% along its normal", "values": {"valence_offset_eV": -1.93, "conduction_offset_eV": 0.42, "work_of_separation_J_per_m2": 1.23, "shortest_distance_across_A": 2.48, "interface_dipole_eV": -1.21, "alignment": "straddling (type I), with the lower conduction edge in Ca₄As₂O and the higher valence edge in Ca₄As₂O"}, "standard_errors": {}, "definitions": {"valence_offset_eV": "The film's valence edge less the substrate's.", "conduction_offset_eV": "The film's conduction edge less the substrate's.", "work_of_separation_J_per_m2": "The energy to part the interface into two relaxed slabs, with the film still strained.", "shortest_distance_across_A": "The shortest distance between an atom of the substrate and one of the film.", "interface_dipole_eV": "How far joining raises the film's levels against the substrate's, from where a common vacuum level puts them."}, "search": ["the learned potential PET-MAD, with D3's dispersion, relaxed 32 placings, and has a work of separation of 1.36 J/m² for this one", "Ca₄As₂O ends, before relaxing and in one cell of its face, in Ca, As at 0.5 Å, Ca₂O at 2.6 Å", "ScAlN₂ ends, before relaxing and in one cell of its face, in ScN, AlN at 1.0 Å, AlN at 2.8 Å", "ScAlN₂'s indices are on its ordered cell's axes, and its (010) is the (10-10) face of its parent wurtzite"], "other_endings": [], "bonding": "shortest distance across 2.48 Å (N–Ca, the film's atom first); contacts within 1.17 times their covalent radii and 0.7 Å of both atoms' shortest: N–Ca 9.7 per nm² at 2.48–2.64 Å, Al–Ca 4.9 per nm² at 2.94–3.23 Å, Sc–Ca 9.7 per nm² at 3.01–3.28 Å, Sc–As 6.5 per nm² at 3.04–3.07 Å", "structure": {"cell_A": [[4.53, 4.53, 0.0], [-9.061, 4.53, 0.0], [0.0, 0.0, 57.6]], "symbols": "Ca As Ca Ca O As Ca Ca As Ca Ca O As Ca Ca As Ca Ca O As Ca Ca As Ca Ca O As Ca Ca As Ca Ca O As Ca Ca As Ca Ca O As Ca Ca As Ca Ca O As Ca Ca As Ca Ca O As Ca Ca As Ca Ca O As Ca Sc N Al N N Al N Sc Sc N Al N N Al N Sc Sc N Al N N Al N Sc Sc N Al N N Al N Sc Sc N Al N N Al N Sc Sc N Al N N Al N Sc Sc N Al N N Al N Sc Sc N Al N N Al N Sc Sc N Al N N Al N Sc Sc N Al N N Al N Sc Sc N Al N N Al N Sc Sc N Al N N Al N Sc Sc N Al N N Al N Sc Sc N Al N N Al N Sc Sc N Al N N Al N Sc Sc N Al N N Al N Sc", "substrate_atoms": 63, "positions_from_the_learned_potential_A": [[-4.53, 4.53, 6.5], [-2.27, 6.79, 6.91], [-2.27, 4.53, 9.02], [-4.53, 6.8, 9.03], [-4.53, 4.53, 8.98], [-2.27, 6.8, 11.12], [-4.53, 4.53, 11.65], [-2.27, 6.8, 14.07], [-4.53, 4.53, 14.6], [-4.53, 6.8, 16.7], [-2.27, 4.53, 16.7], [-2.27, 6.8, 16.7], [-4.53, 4.53, 18.8], [-2.27, 6.8, 19.33], [-4.53, 4.53, 21.75], [-2.27, 6.8, 22.28], [-2.26, 4.57, 24.4], [-4.47, 6.8, 24.42], [-4.55, 4.55, 24.22], [-2.15, 6.69, 26.48], [-4.65, 4.64, 27.07], [0.0, 0.0, 6.5], [2.26, 2.26, 6.91], [-6.8, 4.53, 9.02], [-0.0, 2.27, 9.03], [-4.53, 9.06, 8.98], [2.27, 2.27, 11.12], [0.0, 0.0, 11.65], [2.27, 2.27, 14.07], [0.0, 0.0, 14.6], [0.0, 2.27, 16.7], [-6.8, 4.53, 16.7], [2.27, 2.27, 16.7], [4.53, 4.53, 18.8], [2.27, 2.27, 19.33], [0.0, 0.0, 21.75], [2.27, 2.27, 22.28], [-6.8, 4.47, 24.41], [0.01, 2.27, 24.23], [-0.04, 0.04, 24.27], [-6.66, 6.65, 26.5], [-0.72, 0.73, 27.28], [0.0, 4.53, 6.5], [-2.27, 2.26, 6.91], [2.26, 4.53, 9.02], [-0.0, 6.8, 9.03], [-0.0, 4.53, 8.98], [-2.27, 2.27, 11.12], [0.0, 4.53, 11.65], [-2.27, 2.27, 14.07], [0.0, 4.53, 14.6], [-4.53, 2.27, 16.7], [2.27, 4.53, 16.7], [-2.27, 2.27, 16.7], [-0.0, 4.53, 18.8], [-2.27, 2.27, 19.33], [0.0, 4.53, 21.75], [-2.27, 2.27, 22.28], [2.26, 4.52, 24.22], [-0.04, 6.79, 24.4], [0.04, 4.49, 24.25], [-2.58, 2.58, 26.56], [0.51, 4.03, 27.23], [-4.77, 4.78, 51.1], [-2.84, 2.86, 51.07], [0.3, 6.51, 50.15], [-5.59, 3.34, 49.98], [0.63, 6.18, 48.32], [1.96, 4.86, 48.19], [-4.59, 4.61, 47.21], [-3.06, 3.08, 47.16], [-4.76, 4.78, 45.08], [-2.89, 2.91, 45.03], [0.27, 6.55, 44.03], [-5.59, 3.35, 43.9], [0.64, 6.18, 42.25], [1.97, 4.85, 42.12], [-4.58, 4.61, 41.13], [-3.06, 3.08, 41.07], [-4.76, 4.78, 38.98], [-2.89, 2.91, 38.93], [0.27, 6.55, 37.94], [-5.59, 3.35, 37.81], [0.64, 6.18, 36.15], [1.97, 4.85, 36.02], [-4.58, 4.61, 35.03], [-3.06, 3.08, 34.98], [-3.58, 5.88, 33.17], [-1.77, 4.06, 33.09], [-3.14, 3.13, 32.03], [-4.46, 4.46, 32.01], [-2.81, 2.81, 30.22], [-1.46, 1.46, 30.09], [-3.59, 5.72, 29.22], [-2.1, 4.3, 29.02], [-1.37, 1.39, 51.1], [-3.97, 8.52, 51.07], [-5.36, 7.64, 50.15], [2.34, 4.48, 49.98], [-5.03, 7.31, 48.32], [-3.7, 5.99, 48.19], [-1.19, 1.21, 47.21], [-4.19, 8.74, 47.16], [-1.36, 1.38, 45.08], [-4.02, 8.58, 45.03], [-5.4, 7.68, 44.03], [2.34, 4.48, 43.9], [-5.03, 7.31, 42.25], [-3.7, 5.98, 42.12], [-1.19, 1.21, 41.13], [-4.19, 8.74, 41.07], [-1.36, 1.38, 38.98], [-4.02, 8.58, 38.93], [-5.4, 7.68, 37.94], [2.34, 4.48, 37.81], [-5.03, 7.31, 36.15], [-3.7, 5.98, 36.02], [-1.19, 1.21, 35.03], [-4.19, 8.74, 34.98], [-0.23, 2.48, 33.16], [-7.48, 5.2, 33.11], [-4.31, 8.84, 32.01], [-1.11, 1.11, 31.88], [-3.92, 8.45, 30.22], [-2.58, 7.11, 30.1], [0.0, 2.26, 29.06], [-7.44, 5.29, 29.13], [-2.5, 7.05, 51.1], [-0.57, 5.12, 51.07], [-1.96, 4.25, 50.15], [-3.33, 5.61, 49.98], [-1.63, 3.92, 48.32], [-0.31, 2.59, 48.19], [-2.32, 6.87, 47.21], [-0.79, 5.35, 47.16], [-2.49, 7.04, 45.08], [-0.62, 5.18, 45.03], [-2.0, 4.28, 44.03], [-3.33, 5.62, 43.9], [-1.63, 3.91, 42.25], [-0.3, 2.58, 42.12], [-2.32, 6.87, 41.13], [-0.79, 5.35, 41.07], [-2.49, 7.04, 38.98], [-0.62, 5.18, 38.93], [-2.0, 4.28, 37.94], [-3.33, 5.62, 37.81], [-1.63, 3.91, 36.15], [-0.3, 2.58, 36.02], [-2.32, 6.87, 35.03], [-0.79, 5.35, 34.98], [-5.88, 3.58, 33.17], [0.47, 6.3, 33.09], [-0.87, 5.4, 31.97], [-2.21, 6.74, 31.88], [-0.52, 5.05, 30.11], [0.85, 3.68, 30.1], [-5.72, 3.59, 29.22], [0.23, 6.62, 29.02], [0.9, 3.65, 51.1], [-6.24, 6.25, 51.07], [-7.63, 5.38, 50.15], [0.07, 2.21, 49.98], [-7.3, 5.05, 48.32], [-5.97, 3.72, 48.19], [1.08, 3.47, 47.21], [-6.46, 6.48, 47.16], [0.91, 3.65, 45.08], [-6.28, 6.31, 45.03], [-7.66, 5.42, 44.03], [0.07, 2.22, 43.9], [-7.29, 5.05, 42.25], [-5.96, 3.72, 42.12], [1.08, 3.47, 41.13], [-6.46, 6.48, 41.07], [0.91, 3.65, 38.98], [-6.28, 6.31, 38.93], [-7.66, 5.42, 37.94], [0.07, 2.22, 37.81], [-7.29, 5.05, 36.15], [-5.96, 3.72, 36.02], [1.08, 3.47, 35.03], [-6.46, 6.48, 34.98], [2.05, 4.76, 33.16], [-5.2, 7.48, 33.11], [-6.59, 6.59, 32.1], [1.13, 3.4, 31.9], [-6.19, 6.19, 30.37], [-4.84, 4.84, 30.29], [2.27, 4.53, 29.06], [-5.29, 7.43, 29.12]], "relaxed_positions_A": [[-4.53, 4.53, 6.5], [-2.27, 6.79, 6.91], [-2.27, 4.53, 9.02], [-4.53, 6.8, 9.03], [-4.53, 4.53, 8.98], [-2.27, 6.8, 11.12], [-4.53, 4.53, 11.65], [-2.27, 6.8, 14.07], [-4.53, 4.53, 14.6], [-4.53, 6.8, 16.7], [-2.27, 4.53, 16.7], [-2.27, 6.8, 16.7], [-4.53, 4.53, 18.8], [-2.27, 6.8, 19.33], [-4.53, 4.53, 21.75], [-2.27, 6.8, 22.28], [-2.27, 4.57, 24.4], [-4.49, 6.81, 24.42], [-4.55, 4.55, 24.22], [-2.19, 6.72, 26.45], [-4.65, 4.65, 27.08], [0.0, 0.0, 6.5], [2.26, 2.26, 6.91], [-6.8, 4.53, 9.02], [-0.0, 2.27, 9.03], [-4.53, 9.06, 8.98], [2.27, 2.27, 11.12], [0.0, 0.0, 11.65], [2.27, 2.27, 14.07], [0.0, 0.0, 14.6], [0.0, 2.27, 16.7], [-6.8, 4.53, 16.7], [2.27, 2.27, 16.7], [4.53, 4.53, 18.8], [2.27, 2.27, 19.33], [0.0, 0.0, 21.75], [2.27, 2.27, 22.28], [-6.81, 4.49, 24.42], [0.01, 2.27, 24.21], [-0.04, 0.04, 24.24], [-6.66, 6.66, 26.5], [-0.75, 0.75, 27.28], [0.0, 4.53, 6.5], [-2.27, 2.26, 6.91], [2.26, 4.53, 9.02], [-0.0, 6.8, 9.03], [-0.0, 4.53, 8.98], [-2.27, 2.27, 11.12], [0.0, 4.53, 11.65], [-2.27, 2.27, 14.07], [0.0, 4.53, 14.6], [-4.53, 2.27, 16.7], [2.27, 4.53, 16.7], [-2.27, 2.27, 16.7], [0.0, 4.53, 18.8], [-2.27, 2.27, 19.33], [0.0, 4.53, 21.75], [-2.27, 2.27, 22.28], [2.26, 4.52, 24.21], [-0.04, 6.8, 24.4], [0.04, 4.5, 24.27], [-2.59, 2.59, 26.58], [0.52, 4.01, 27.23], [-4.76, 4.76, 51.11], [-2.83, 2.84, 51.09], [0.31, 6.49, 50.17], [-5.58, 3.32, 50.0], [0.64, 6.16, 48.34], [1.97, 4.84, 48.2], [-4.57, 4.59, 47.23], [-3.05, 3.06, 47.18], [-4.74, 4.76, 45.1], [-2.87, 2.89, 45.04], [0.28, 6.53, 44.05], [-5.58, 3.33, 43.92], [0.65, 6.16, 42.27], [1.98, 4.83, 42.14], [-4.57, 4.59, 41.15], [-3.05, 3.06, 41.09], [-4.74, 4.76, 39.0], [-2.87, 2.89, 38.95], [0.28, 6.53, 37.96], [-5.58, 3.33, 37.83], [0.65, 6.16, 36.17], [1.98, 4.83, 36.04], [-4.57, 4.59, 35.05], [-3.05, 3.06, 35.0], [-3.58, 5.87, 33.19], [-1.76, 4.04, 33.12], [-3.13, 3.13, 32.05], [-4.45, 4.45, 32.03], [-2.78, 2.78, 30.26], [-1.44, 1.44, 30.11], [-3.55, 5.69, 29.25], [-2.07, 4.27, 29.06], [-1.36, 1.37, 51.11], [-3.96, 8.5, 51.09], [-5.35, 7.63, 50.17], [2.35, 4.46, 50.0], [-5.02, 7.3, 48.34], [-3.69, 5.97, 48.2], [-1.18, 1.19, 47.23], [-4.18, 8.72, 47.18], [-1.35, 1.36, 45.1], [-4.01, 8.56, 45.04], [-5.38, 7.66, 44.05], [2.35, 4.46, 43.92], [-5.02, 7.29, 42.27], [-3.69, 5.96, 42.14], [-1.17, 1.19, 41.15], [-4.18, 8.72, 41.09], [-1.35, 1.36, 39.0], [-4.01, 8.56, 38.95], [-5.38, 7.66, 37.96], [2.35, 4.46, 37.83], [-5.02, 7.29, 36.17], [-3.69, 5.96, 36.04], [-1.17, 1.19, 35.05], [-4.18, 8.72, 35.0], [-0.22, 2.47, 33.17], [-7.45, 5.18, 33.14], [-4.29, 8.82, 32.02], [-1.09, 1.09, 31.91], [-3.9, 8.43, 30.24], [-2.56, 7.09, 30.12], [0.01, 2.25, 29.1], [-7.43, 5.28, 29.13], [-2.49, 7.03, 51.11], [-0.56, 5.1, 51.09], [-1.95, 4.23, 50.17], [-3.31, 5.59, 50.0], [-1.62, 3.9, 48.34], [-0.29, 2.57, 48.2], [-2.31, 6.85, 47.23], [-0.78, 5.33, 47.18], [-2.48, 7.03, 45.1], [-0.61, 5.16, 45.04], [-1.99, 4.26, 44.05], [-3.32, 5.6, 43.92], [-1.62, 3.9, 42.27], [-0.29, 2.57, 42.14], [-2.31, 6.85, 41.15], [-0.78, 5.33, 41.09], [-2.48, 7.03, 39.0], [-0.61, 5.16, 38.95], [-1.99, 4.26, 37.96], [-3.32, 5.6, 37.83], [-1.62, 3.9, 36.17], [-0.29, 2.57, 36.04], [-2.31, 6.85, 35.05], [-0.78, 5.33, 35.0], [-5.87, 3.58, 33.19], [0.49, 6.29, 33.12], [-0.86, 5.39, 31.99], [-2.19, 6.73, 31.91], [-0.5, 5.03, 30.15], [0.86, 3.67, 30.13], [-5.69, 3.55, 29.25], [0.26, 6.6, 29.06], [0.91, 3.63, 51.11], [-6.22, 6.23, 51.09], [-7.62, 5.36, 50.17], [0.08, 2.19, 50.0], [-7.28, 5.03, 48.34], [-5.96, 3.7, 48.2], [1.09, 3.45, 47.23], [-6.45, 6.46, 47.18], [0.92, 3.63, 45.1], [-6.27, 6.29, 45.04], [-7.65, 5.4, 44.05], [0.08, 2.2, 43.92], [-7.28, 5.03, 42.27], [-5.95, 3.7, 42.14], [1.09, 3.46, 41.15], [-6.45, 6.46, 41.09], [0.92, 3.63, 39.0], [-6.27, 6.29, 38.95], [-7.65, 5.4, 37.96], [0.08, 2.2, 37.83], [-7.28, 5.03, 36.17], [-5.95, 3.7, 36.04], [1.09, 3.46, 35.05], [-6.45, 6.46, 35.0], [2.06, 4.75, 33.17], [-5.17, 7.45, 33.14], [-6.57, 6.57, 32.11], [1.16, 3.37, 31.93], [-6.17, 6.17, 30.38], [-4.83, 4.83, 30.3], [2.28, 4.52, 29.1], [-5.28, 7.43, 29.13]], "largest_force_eV_per_A": 0.071}, "notes_on_the_results": {"warnings": ["The slab of ScAlN₂ carries a field, by which its levels are put 0.27 eV lower at the interface than in its middle. The values are less sure for that.", "The joined cell has rearranged, moving an atom of N in ScAlN₂ by 1.7 Å, and another search could end elsewhere.", "Alone, the slab of ScAlN₂ has rearranged, moving an atom of Sc by 1.6 Å, much as in the joined cell. Its bare levels are that slab's, and the work is measured against it."]}, "run_times": ["structure search with the learned potential PET-MAD and D3 (191 atoms): 400 s on 16 vCPUs (AMD EPYC).", "r²SCAN+rVV10 potentials and edges of a bulk crystal in our DFT code, 2 runs (7 to 8 atoms): 4 to 5 s each on 16 vCPUs (AMD EPYC).", "HSE06 band edges of a bulk crystal in our DFT code, 2 runs (7 to 8 atoms): 5 to 9 s each on 16 vCPUs (AMD EPYC).", "r²SCAN+rVV10 relaxation of a slab in our DFT code, 3 runs (63 to 191 atoms): 82 to 669 s each on 16 vCPUs (AMD EPYC).", "r²SCAN+rVV10 single point of a slab in our DFT code, 3 runs (63 to 191 atoms): 30 to 173 s each on 16 vCPUs (AMD EPYC)."]}